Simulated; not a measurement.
{"formula": "CuMn3Cr8Se16", "space_group": "R3m", "property": "Bader charges", "method": {"name": "r²SCAN, with Bader's analysis of the density", "program": "our DFT code", "known_error": "In our tests on over 100 crystals, our DFT code's and VASP's mean charges of an element differed by 0.01 e in the median, and by about 0.3 e at most, in perchlorates, where our DFT code's match a calculation with all the electrons."}, "notes": ["Sites are numbered by element in the order of the structure's list, and are given only where an element's atoms differ by 0.05 e or more.", "A Bader charge is not an oxidation state: in a salt it's usually smaller, and in an alloy it also counts how the atoms share the space.", "Our own script averages the atoms' charges, and gives any maximum of the density on a bond between two like atoms of a non-metal or metalloid to those atoms.", "Electrons between the atoms, as in an electride, count as an atom's unless the density has a maximum there.", "The remaining notes are on the crystal's structure and ground state.", "Without a U, r²SCAN can turn an insulating sulfide or selenide with moments into a metal, as r²SCAN did GaV₄S₈ in our tests, though most such metals had no gap in HSE06 either.", "r²SCAN can give a metal moments that are too large, or that the real one lacks, and can choose the wrong order."], "caution": "The crystal's structure or ground state is in some doubt; see the notes after the results.", "values": {"mean_charges_e": {"Cu": 0.5, "Mn": 1.15, "Cr": 1.27, "Se": -0.88}, "charges_of_unlike_sites_e": {"Se1": -0.91, "Se2": -0.91, "Se3": -0.89, "Se4": -0.8, "Se5": -0.9, "Se6": -0.9, "Se7": -0.81, "Se8": -0.91}, "mean_basin_volumes_Å3": {"Cu": 15.6, "Mn": 15.0, "Cr": 10.8, "Se": 27.9}}, "structure": {"cell": {"a": 7.49, "c": 36.616}, "sites": [["Cu", "3a", 0, 0, 0.0001], ["Mn", "3a", 0, 0, 0.1249], ["Mn", "3a", 0, 0, 0.4996], ["Mn", "3a", 0, 0, 0.6246], ["Cr", "3a", 0, 0, 0.3139], ["Cr", "3a", 0, 0, 0.812], ["Cr", "9b", 0.1654, 0.8346, 0.3944], ["Cr", "9b", 0.1654, 0.8346, 0.8967], ["Se", "3a", 0, 0, 0.1931], ["Se", "3a", 0, 0, 0.4316], ["Se", "3a", 0, 0, 0.6921], ["Se", "3a", 0, 0, 0.934], ["Se", "9b", 0.1526, 0.8474, 0.2696], ["Se", "9b", 0.1529, 0.8471, 0.7684], ["Se", "9b", 0.1767, 0.8233, 0.0218], ["Se", "9b", 0.1807, 0.8193, 0.5227]], "relaxed_in": "r²SCAN", "starting_structure": "a guess, made by putting other elements into another crystal's structure, and relaxing or resizing it with learned potentials"}, "ground_state": {"method": "r²SCAN", "program": "our DFT code", "energy_above_hull_meV_per_atom": 0, "magnetic_order": "ferromagnetic"}, "notes_on_the_results": {"notes": ["The remaining notes are on the crystal's structure and ground state.", "The Mn ions lie on a symmetry axis and, by a rough count from the net moment, may have their d level partly filled, and no run started from a Jahn–Teller distortion that alternates from ion to ion. So r²SCAN could have missed a gap that needs such a distortion, or an order of the orbitals or charges.", "The ground state's Fermi level lies about 0.3 eV below a gap of about 0.5 eV, with 1 hole between them for every 28 atoms."]}, "run_times": {"this_property": ["Our DFT code, r²SCAN single point with Bader charges (28 atoms, 196 k-points, spin-polarised): 4.6 min on 16 vCPUs (AMD EPYC)."]}}